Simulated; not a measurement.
{"series": "Adsorption of water and the alcohols, ROH, on TiN(111), with a full layer of NH in the places of the next N", "what_changes": "the group R", "about": "These values are gathered from the members' own records, and the series may have further members that aren't given here. A pair of members is compared in the methods that have both. The methods disagree on it if two put it in opposite orders, each by more than any stated margin, and it's otherwise too close to tell if one is within that margin. Signs are counted likewise. A percentage is null where the mean size is within the margin. Agreement between methods doesn't show that they're right.", "quantities": [{"quantity": "adsorption energy, in eV", "methods_and_checks": ["Plane-wave PAW DFT, with one adsorbate in a periodic slab's cell. A learned potential proposed the poses, r²SCAN+rVV10 relaxed the best, and the other functionals took its lowest structure, which they relaxed again on metals and left as it was elsewhere, so another form may be lower in them. Each value is for the lowest structure found in which the adsorbate stays whole, counted from the clean slab and the free adsorbate, and is negative for binding. A member that reacted in every start, or in effect in its lowest structure, is missing. Reactions weren't searched for and no barrier was calculated, so a member with no remark on a lower product may be only metastable too. Members can also differ in their cell, as each one's coverage shows, and unlike surfaces in their slab's thickness and in how fully they're ended."], "members": [{"member": "H2O", "note": "1.1 per nm²; hydrogen-bonded; its class is unchecked against measurements", "r²SCAN+rVV10": -0.33, "rev-vdW-DF2": -0.26, "vdW-DF2": -0.24}, {"member": "MeOH", "note": "1.1 per nm²; hydrogen-bonded; its class is unchecked against measurements", "r²SCAN+rVV10": -0.44, "rev-vdW-DF2": -0.36, "vdW-DF2": -0.31}, {"member": "EtOH", "note": "1.1 per nm²; hydrogen-bonded; its class is unchecked against measurements", "r²SCAN+rVV10": -0.49, "rev-vdW-DF2": -0.4, "vdW-DF2": -0.36}, {"member": "iPrOH", "note": "1.1 per nm²; hydrogen-bonded; its class is unchecked against measurements", "r²SCAN+rVV10": -0.53, "rev-vdW-DF2": -0.44, "vdW-DF2": -0.4}, {"member": "BuOH", "note": "1.1 per nm²; hydrogen-bonded; its class is unchecked against measurements", "r²SCAN+rVV10": -0.65, "rev-vdW-DF2": -0.54, "vdW-DF2": -0.5}, {"member": "tBuOH", "note": "1.1 per nm²; hydrogen-bonded; its class is unchecked against measurements", "r²SCAN+rVV10": -0.57, "rev-vdW-DF2": -0.47, "vdW-DF2": -0.43}, {"member": "phenol", "note": "1.1 per nm²; hydrogen-bonded; its class is unchecked against measurements", "r²SCAN+rVV10": -0.6, "rev-vdW-DF2": -0.48, "vdW-DF2": -0.49}], "agreement": {"margin": 0.05, "all methods": {"on_each_member's_sign": {"agree": 7, "disagree": 0}, "on_each_pair's_order": {"agree": 15, "disagree": 0, "too_close_to_tell": 6}}, "rev-vdW-DF2 against r²SCAN+rVV10": {"on_each_member's_sign": {"agree": 7, "disagree": 0}, "on_each_pair's_order": {"agree": 15, "disagree": 0, "too_close_to_tell": 6}, "mean_difference": 0.0943, "mean_absolute_difference_as_percent_of_the_mean_size": 18.3, "mean_absolute_difference_in_changes_between_members_as_percent_of_their_mean_size": 16.2}, "vdW-DF2 against r²SCAN+rVV10": {"on_each_member's_sign": {"agree": 7, "disagree": 0}, "on_each_pair's_order": {"agree": 16, "disagree": 0, "too_close_to_tell": 5}, "mean_difference": 0.126, "mean_absolute_difference_as_percent_of_the_mean_size": 24.4, "mean_absolute_difference_in_changes_between_members_as_percent_of_their_mean_size": 17.6}}}]}